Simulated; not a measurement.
{"property": "binding of a point defect to a dislocation", "host": "Au", "host_structure": "fcc", "dislocation": "1/2⟨110⟩ 60° dislocation", "burgers_vector": "1/2⟨110⟩, 2.89 Å long", "line": "⟨110⟩", "glide_plane": "{111}", "defect": "Y in place of Au", "series": ["Substitutes for Au, and its vacancy, at the 1/2⟨110⟩ 60° dislocation in Au, by defect", "Y in place of Au at the dislocations of Au, by dislocation", "Substitutional Y at the 1/2⟨110⟩ 60° dislocation in fcc elements, by host"], "definition": "The defect's energy in the perfect crystal less that at its best place found at the core, each over the same cell without it, so that a positive value means attraction. The defect is defined by the atoms added and removed, and may take any shape.", "cell": "A periodic cell of 630 atoms, 8.7 Å long along the line, has two straight dislocations of opposite sign. Each lies 22 Å from the nearest other, and the cell was strained to cancel its mean normal stresses across the line, which leaves shear stresses of up to 0.6 GPa. Like dislocations repeat every 44 Å on a glide plane, which makes a split or spread core narrower than a lone one. One dislocation takes the defect.", "method": "Plane-wave PAW DFT in our DFT code, at 0 K, with no vibrations or spin–orbit coupling. Every run has a cutoff of 330 eV (the middle of its fade, and below the program's default for many elements), with our DFT code's larger frozen core for Au, and Gaussian smearing of 0.25 eV. PBEsol relaxed the structures, at its own lattice. The values in r²SCAN and RPBE are single points on those, scaled to each one's own volume. Each supercell's energy follows our DFT code's search for lower electronic states, magnetic ones included. The reference is a perfect supercell of 243 atoms with the same length along the line. Forces are under 0.02 eV/Å, with the atoms over 12 Å across the line from the defect held, on a 1×1×2 k-mesh that is shifted by a quarter step. Half-shifted meshes of 2×2×7 and 3×3×7 in the two cells, run from the same moments with no new search, change PBEsol's binding by -0.06 eV, which is added to each method's value. They also decide between places within 0.08 eV.", "search": "At the core the learned potential PET-MAD made 41 relaxations, from unlike sites and from random leaps. DFT relaxed 5 structures: the lowest of those and some sites picked for their strain or bonding. The perfect crystal was searched likewise, with 1 in DFT.", "known_errors": "This kind of calculation narrowly missed its check against measurements. r²SCAN gave 9 of 13 bindings within a factor of 1.5 (median error 18%), while H in Al, N in Fe, O in Ta and Ag in Al were 36 to 70% too weak. Differences between like cases had 13 of 16 signs right, but a median error of 53%, where 50% was allowed. That covers only the hosts Al, Fe, Ni, Cu, Ag, Ta and W. In a test with embedded-atom potentials, this cell bound a vacancy 15% more strongly in Al and 26% more strongly in Cu than a cell over twice as wide. In 5 DFT repeats, a line at least half as long again changed the binding by 0.015 eV (3%) on average. In 11 random cases, a search twice as wide and from another seed changed none by over 0.03 eV (3%). On nine bindings in Al, Cu, Mo and W, eight of them in smaller cells, r²SCAN in VASP differed by 0.012 eV (2%) on average, and by at most 0.035 eV (9%). On 27 in Al, Nb and Ta it differed by 0.029 eV (4%) on average, and most for Fe, whose moments differed too: by 0.12 eV (14%) in Ta, and by 0.23 eV in Nb, where our DFT code found no binding. In 58 tests of r²SCAN, PBEsol and RPBE on small cells, these settings gave forces within 0.5% of those at 600 eV with the default cores.", "binding_energy_eV": {"PBEsol": 0.32, "r²SCAN": 0.29, "RPBE": 0.23}, "agreement": "All find attraction. They span 0.09 eV, or 32% of their mean size.", "by_place": {"about": "PBEsol's binding at each unlike place that it relaxed, on the relaxations' mesh, plus the finer meshes' change of the best place's binding. So the other rows can be 0.1 eV off.", "columns": ["x from the core's middle (Å)", "y", "the clean site's volume (% over the crystal's)", "nearest atoms", "binding (eV)"], "rows": [[-3.3, 2.0, 4.7, "13 Au at 2.87–3.39 Å", 0.32], [-5.8, 2.1, 4.5, "13 Au at 2.87–3.30 Å", 0.31], [-15.5, 0.1, -0.1, "12 Au at 2.90–2.98 Å", -0.02, "between the dislocations"], [-5.8, -0.2, -1.2, "12 Au at 2.84–3.32 Å", -0.2], [-3.5, -0.2, -1.3, "12 Au at 2.84–3.31 Å", -0.21]]}, "structures_in_PBEsol": {"about": "Of the main states. Atoms are given in Å from the guest, with z along the line, and at the core y normal to {111}. The crystal's nearest neighbours are 2.89 Å apart. A Löwdin charge depends on its basis, and suits only a comparison of the two places.", "clean_core": {"atoms_unlike_the_crystal's_by_common_neighbour_analysis_in_2.89_ang_of_line": {"hcp": 7, "other": 5}}, "at_the_core": {"ang_from_the_core's_middle": 3.8, "side": "away from the extra half-plane (stretched)", "clean_site's_Voronoi_volume_percent_over_the_crystal's": 4.7, "nearest_atoms": "13 Au at 2.87–3.39 Å", "ang_off_its_site": 0.08, "host_atoms_that_moved_over_0.3_bonds": 0, "Lowdin_charge_e": -0.21, "moment_added_to_the_cell_muB": 0.0, "atoms": ["Y 0.00 0.00 0.00", "Au -0.18 -2.47 1.46", "Au -0.05 0.05 2.90", "Au -0.07 0.05 -2.91", "Au -0.18 -2.46 -1.54", "Au -0.91 2.40 -1.40", "Au 1.75 2.39 0.04", "Au -0.90 2.39 1.51", "Au 2.71 0.10 1.42", "Au -2.72 0.14 -1.44", "Au 2.70 0.10 -1.49", "Au -2.71 0.13 1.49", "Au 2.16 -2.31 -0.07", "Au -2.51 -2.27 -0.01", "Au 1.68 2.34 -2.85", "Au 1.69 2.35 2.92", "Au 2.20 -2.32 2.82", "Au -3.51 2.44 0.08"]}, "in_the_perfect_crystal": {"nearest_atoms": "12 Au at 2.90–2.93 Å", "ang_off_its_site": 0.0, "host_atoms_that_moved_over_0.3_bonds": 0, "Lowdin_charge_e": -0.31, "moment_added_to_the_cell_muB": 0.0, "atoms": ["Y 0.00 0.00 0.00", "Au 0.01 0.00 2.90", "Au -0.01 0.00 -2.90", "Au 2.54 0.00 -1.46", "Au -1.69 -2.39 0.00", "Au -2.54 0.00 1.46", "Au 0.84 -2.39 -1.46", "Au 1.69 2.39 0.00", "Au -0.84 2.40 1.46", "Au 0.85 -2.39 1.47", "Au 2.54 0.00 1.46", "Au -2.54 0.00 -1.46", "Au -0.84 2.40 -1.46", "Au -1.66 -2.35 -2.88", "Au -1.66 -2.35 2.89", "Au 1.66 2.35 2.89", "Au 1.67 2.35 -2.89", "Au -3.33 2.36 0.00", "Au 3.33 -2.36 0.00"]}}, "run_times": ["PBEsol relaxation of the host alone in the dipole's cell, with a search for lower electronic states, in our DFT code (630 atoms): 240 s on one H200.", "a search of a defect's sites and shapes, with the learned potential PET-MAD, 2 runs (243 to 630 atoms): 97 to 115 s each on 16 vCPUs (AMD EPYC, Intel Xeon).", "PBEsol relaxation of the defect in the dipole's cell, with a search for lower electronic states, in our DFT code, 5 runs (630 atoms): 172 to 192 s each on one H100.", "PBEsol single point of the host alone in the dipole's cell, on a finer mesh, in our DFT code (630 atoms): 78 s on one H200.", "PBEsol single point of the defect in the dipole's cell, on a finer mesh, in our DFT code, 2 runs (630 atoms): 195 to 196 s each on one H100.", "r²SCAN single point of the defect in the dipole's cell, with a search for lower electronic states, in our DFT code (630 atoms): 268 s on one H100.", "r²SCAN single point of the host alone in the dipole's cell, with a search for lower electronic states, in our DFT code (630 atoms): 214 s on one H100.", "RPBE single point of the defect in the dipole's cell, with a search for lower electronic states, in our DFT code (630 atoms): 167 s on one H100.", "RPBE single point of the host alone in the dipole's cell, with a search for lower electronic states, in our DFT code (630 atoms): 135 s on one H100.", "PBEsol relaxation of the host alone in the perfect supercell, with a search for lower electronic states, in our DFT code (243 atoms): 644 s on 16 vCPUs (AMD EPYC).", "PBEsol relaxation of the defect in the perfect supercell, with a search for lower electronic states, in our DFT code (243 atoms): 28 s on one H100.", "PBEsol single point of the host alone in the perfect supercell, on a finer mesh, in our DFT code (243 atoms): 26 s on one H100.", "PBEsol single point of the defect in the perfect supercell, on a finer mesh, in our DFT code (243 atoms): 28 s on one H100.", "r²SCAN single point of the defect in the perfect supercell, with a search for lower electronic states, in our DFT code (243 atoms): 34 s on one H100.", "r²SCAN single point of the host alone in the perfect supercell, with a search for lower electronic states, in our DFT code (243 atoms): 846 s on 16 vCPUs (AMD EPYC).", "RPBE single point of the defect in the perfect supercell, with a search for lower electronic states, in our DFT code (243 atoms): 24 s on one H100.", "RPBE single point of the host alone in the perfect supercell, with a search for lower electronic states, in our DFT code (243 atoms): 603 s on 16 vCPUs (AMD EPYC)."]}